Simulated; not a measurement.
{"series": "Single impacts of Ar at 25 eV on monoclinic HfO₂(-111), at 75° from the normal, aimed at point 2 of an evenly scattered sequence", "what_changes": "the surface's ending or coverage, and with it the atoms at the aim", "about": "These values are gathered from the members' own records, and the series may have further members that aren't given here. A pair of members is compared in the methods that have both. The methods disagree on it if two put it in opposite orders, each by more than any stated margin, and it's otherwise too close to tell if one is within that margin. Signs are counted likewise. A percentage is null where the mean size is within the margin. Agreement between methods doesn't show that they're right.", "quantities": [{"quantity": "the share of its energy that the projectile takes away, in %", "methods_and_checks": ["Each value is from one trajectory of a neutral atom into a slab at rest, by Born–Oppenheimer dynamics in VASP in the functional that is named. It hasn't been checked against measurements. The periodic cells are small, which can change what leaves and the damage. Such cells were tested against much larger ones with Ar, on a learned potential. Where either cell lost an atom off its top, both lost as many in about 70%. The counts of broken bonds differed by 28% of their mean. Bonds are judged by distance."], "members": [{"member": "bare monoclinic HfO₂(-111)", "note": "In r²SCAN: The Ar is reflected, and keeps 23.47 eV (93.9% of its energy). Nothing else leaves within 235 fs. No bond is left broken or new. Its own record lists a doubt.", "r²SCAN": 93.9}, {"member": "fluorinated monoclinic HfO₂(-111), with 18.3 F per nm²", "note": "In r²SCAN: The Ar is reflected, and keeps 15.25 eV (61.0% of its energy). Nothing else leaves within 240 fs. Once relaxed, atoms of the slab that have moved by over 1 Å: 2 F (the deepest began 1.2 Å above the host's top). The furthest move is 1.06 Å. Bonds between its remaining atoms that are broken: 2 Hf–O and 2 Hf–F. New ones: 1 Hf–F (2.28 Å).", "r²SCAN": 61.0}]}, {"quantity": "the projectile's greatest depth beneath the top layer of Hf atoms, in Å", "methods_and_checks": ["Each value is from one trajectory of a neutral atom into a slab at rest, by Born–Oppenheimer dynamics in VASP in the functional that is named. It hasn't been checked against measurements. That layer's height is the one above which the slab at rest has about one such atom per 30 Å²."], "members": [{"member": "bare monoclinic HfO₂(-111)", "note": "Its highest Hf, which is bonded to 6 O, lies 0.3 Å above that layer, and its highest atom of any kind 1.2 Å. Its own record lists a doubt.", "r²SCAN": -2.23}, {"member": "fluorinated monoclinic HfO₂(-111), with 18.3 F per nm²", "note": "Its highest Hf, which is bonded to 3 O and 5 F, lies 0.3 Å above that layer, and its highest atom of any kind 2.1 Å.", "r²SCAN": -3.32}]}, {"quantity": "the greatest kinetic energy of any of the slab's atoms, in eV", "methods_and_checks": ["Each value is from one trajectory of a neutral atom into a slab at rest, by Born–Oppenheimer dynamics in VASP in the functional that is named. It hasn't been checked against measurements."], "members": [{"member": "bare monoclinic HfO₂(-111)", "note": "Its own record lists a doubt.", "r²SCAN": 0.38}, {"member": "fluorinated monoclinic HfO₂(-111), with 18.3 F per nm²", "r²SCAN": 7.09}]}, {"quantity": "the potential energy at the step with the greatest force on the projectile, in eV", "methods_and_checks": ["Single points in VASP on structures from one r²SCAN trajectory for each member, counted from the slab at rest and the projectile far away. All the methods share those structures, and what an impact leaves is partly chance, so their agreement doesn't make a jump between members a trend. No such energy has been checked against a measurement."], "members": [{"member": "bare monoclinic HfO₂(-111)", "note": "Its own record lists a doubt.", "r²SCAN": 3.52, "r²SCAN+rVV10": 3.35, "PBEsol": 3.28, "RPBE": 4.23}, {"member": "fluorinated monoclinic HfO₂(-111), with 18.3 F per nm²", "r²SCAN": 5.24, "r²SCAN+rVV10": 5.11, "PBEsol": 4.93, "RPBE": 5.64}], "agreement": {"margin": 0.2, "all methods": {"on_each_member's_sign": {"agree": 2, "disagree": 0}, "on_each_pair's_order": {"agree": 1, "disagree": 0}}, "r²SCAN+rVV10 against r²SCAN": {"on_each_member's_sign": {"agree": 2, "disagree": 0}, "on_each_pair's_order": {"agree": 1, "disagree": 0}, "mean_difference": -0.15, "mean_absolute_difference_as_percent_of_the_mean_size": 3.4, "mean_absolute_difference_in_changes_between_members_as_percent_of_their_mean_size": 2.3}, "PBEsol against r²SCAN": {"on_each_member's_sign": {"agree": 2, "disagree": 0}, "on_each_pair's_order": {"agree": 1, "disagree": 0}, "mean_difference": -0.275, "mean_absolute_difference_as_percent_of_the_mean_size": 6.3, "mean_absolute_difference_in_changes_between_members_as_percent_of_their_mean_size": 4.1}, "RPBE against r²SCAN": {"on_each_member's_sign": {"agree": 2, "disagree": 0}, "on_each_pair's_order": {"agree": 1, "disagree": 0}, "mean_difference": 0.555, "mean_absolute_difference_as_percent_of_the_mean_size": 12.7, "mean_absolute_difference_in_changes_between_members_as_percent_of_their_mean_size": 18.0}}}]}